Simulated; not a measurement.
{"material": "Immm Na₂PtO₂(010) on Pm-3m RbCaF₃(100)", "family": "junctions of semiconductors and insulators", "design": {"substrate": "RbCaF3", "film": "Na2PtO2", "fit": 1}, "method": "One abrupt interface between two stoichiometric slabs in vacuum, at 0 K, with the film strained to the substrate. Each crystal was relaxed beforehand in r²SCAN+rVV10 in VASP. The learned potential PET-MAD ranked its faces and endings, and with D3 chose the arrangement, and but for a ferromagnet set the film's thinning and inner displacements and each slab's far face, which DFT holds as they are. r²SCAN+rVV10 in our DFT code (PAW, 480 eV, dipole correction) relaxed up to 6 Å on each side of the interface, and the same atoms of each slab alone, for up to three pairs of endings. The values are those of the pair with the highest work of separation less what its two cuts cost in the potential. Band edges are those of the unstrained bulk crystals in HSE06, plus any spin–orbit shift from r²SCAN in VASP, lined up by the atoms' potentials in each slab's middle, and followed to the interface along any field there.", "check_against_measurements": {"summary": "The valence offsets were compared with published measurements on 103 pairs, whatever face was measured, and the conduction offsets on 40, many of them derived from measured gaps. They were 0.91 and 0.93 eV off (root mean square). Half of the valence offsets were within 0.38 eV, but 19 missed by over 1 eV, and the worst by 3.9 eV. Sorted afterwards, those with a face that is said to be made neutral by a partly filled plane, or with a warning of a field, did no better than predicting no change, and those with a gap of over 6 eV were about 1.2 eV off. The work and the dipole are unchecked. About a fifth of the library was added after this comparison: most of its magnets, ordered alloys and semimetals, every crystal of over 24 atoms, and those with Pr, Nd or a noble gas.", "properties": {"valence offset": {"bar": "missed, with a mean error in a change of 0.92 eV, against a bar of 0.35 and 1.76 for predicting no change", "least_change_taken_as_resolved": "0.95 eV"}, "conduction offset": {"bar": "missed, with a mean error in a change of 0.70 eV, against a bar of 0.35 and 1.42 for predicting no change", "least_change_taken_as_resolved": "0.95 eV"}}}, "known_limit": "Where a line on other endings gives only their values, their warnings weren't printed. Such an ending may have a field, charge in its bands, next to no gap or rearranged atoms, as about half of those in a test of junctions did. Our DFT code often warns that a k-mesh, which is shifted off Γ, lacks the crystal's symmetry. For 107 bulk crystals with that warning, the HSE06 gaps were within 0.1 eV of VASP's. Its effect on the slabs is untested.", "warnings": ["Nothing tests whether the two crystals would react, or whether this interface could be grown. Other faces, endings or oxygen contents can give very different values."], "caution": "Some of these results are doubtful; see the notes after them.", "substrate": {"formula": "RbCaF3", "space_group": "Pm-3m", "lattice_lengths_A": [4.438, 4.438, 4.438], "face": "(100)", "cells_in_the_ending": 1, "outer_planes_before_relaxing": "CaF₂, RbF at 2.2 Å", "hse06_gap_eV": 8.72, "spin_orbit_coupling_included": true, "bare_ionisation_energy_eV": 8.13, "bare_electron_affinity_eV": -0.59}, "film": {"formula": "Na2PtO2", "space_group": "Immm", "lattice_lengths_A": [3.136, 4.539, 9.351], "face": "(010)", "cells_in_the_ending": 1, "outer_planes_before_relaxing": "Na₂PtO₂, Na₂PtO₂ at 2.3 Å", "hse06_gap_eV": 3.19, "spin_orbit_coupling_included": true, "bare_ionisation_energy_eV": 4.33, "bare_electron_affinity_eV": 1.14}, "fit": "2 cells of Na₂PtO₂(010) on 3 of RbCaF₃(100), with [100] along [011], in 59.1 Å² and 155 atoms; the film is strained by +0.7% and +0.1% in the plane and +0.1% along its normal", "values": {"valence_offset_eV": 4.34, "conduction_offset_eV": -1.18, "work_of_separation_J_per_m2": 0.97, "shortest_distance_across_A": 2.21, "interface_dipole_eV": 0.55, "alignment": "straddling (type I), with the lower conduction edge in Na₂PtO₂ and the higher valence edge in Na₂PtO₂"}, "standard_errors": {}, "definitions": {"valence_offset_eV": "The film's valence edge less the substrate's.", "conduction_offset_eV": "The film's conduction edge less the substrate's.", "work_of_separation_J_per_m2": "The energy to part the interface into two relaxed slabs, with the film still strained.", "shortest_distance_across_A": "The shortest distance between an atom of the substrate and one of the film.", "interface_dipole_eV": "How far joining raises the film's levels against the substrate's, from where a common vacuum level puts them."}, "search": ["the learned potential PET-MAD, with D3's dispersion, relaxed 32 placings of 2 pairs of endings, and has a work of separation of 1.08 J/m² for this one", "RbCaF₃ ends, before relaxing and in one cell of its face, in CaF₂, RbF at 2.2 Å", "Na₂PtO₂ ends, before relaxing and in one cell of its face, in Na₂PtO₂, Na₂PtO₂ at 2.3 Å"], "other_endings": ["in the same DFT with RbCaF₃ ending in RbF, CaF₂ at 2.2 Å, which ranks 0.50 J/m² behind: valence offset +5.29 eV, conduction offset −0.24 eV, dipole +1.10 eV and work of separation 0.47 J/m²"], "bonding": "shortest distance across 2.21 Å (Na–F, the film's atom first); contacts within 1.17 times their covalent radii and 0.7 Å of both atoms' shortest: Na–F 6.8 per nm² at 2.21 Å, O–Ca 3.4 per nm² at 2.44 Å", "structure": {"cell_A": [[4.438, 4.438, 0.0], [-8.875, 4.438, 0.0], [0.0, 0.0, 51.84]], "symbols": "Rb F Ca F F Rb F Ca F F Rb F Ca F F Rb F Ca F F Rb F Ca F F Rb F Ca F F Rb F Ca F F Rb F Ca F F Rb F Ca F F Rb F Ca F F Rb F Ca F F Rb F Ca F F Rb F Ca F F Rb F Ca F F Rb F Ca F F Na Na Pt O O Na Na Pt O O Na Na Pt O O Na Na Pt O O Na Na Pt O O Na Na Pt O O Na Na Pt O O Na Na Pt O O Na Na Pt O O Na Na Pt O O Na Na Pt O O Na Na Pt O O Na Na Pt O O Na Na Pt O O Na Na Pt O O Na Na Pt O O", "substrate_atoms": 75, "positions_from_the_learned_potential_A": [[-4.44, 4.44, 6.99], [-2.22, 6.66, 6.77], [-2.22, 6.65, 8.97], [-4.44, 6.65, 9.0], [-2.22, 4.44, 9.01], [-4.44, 4.43, 11.23], [-2.22, 6.66, 11.2], [-2.22, 6.66, 13.42], [-4.44, 6.66, 13.42], [-2.22, 4.44, 13.42], [-4.44, 4.44, 15.64], [-2.22, 6.66, 15.64], [-2.22, 6.66, 17.86], [-4.44, 6.66, 17.86], [-2.22, 4.44, 17.86], [-4.44, 4.44, 20.07], [-2.22, 6.66, 20.07], [-2.22, 6.66, 22.29], [-4.44, 6.66, 22.29], [-2.22, 4.44, 22.29], [-4.45, 4.46, 24.39], [-2.0, 6.43, 24.54], [-2.31, 6.75, 26.74], [-4.44, 6.66, 26.12], [-2.15, 4.4, 27.06], [4.44, 4.44, 6.99], [2.22, 2.22, 6.77], [2.21, 2.22, 8.97], [-0.0, 2.21, 9.0], [-6.66, 4.44, 9.01], [4.43, 4.43, 11.23], [2.22, 2.22, 11.2], [2.22, 2.22, 13.42], [-0.0, 2.22, 13.42], [-6.66, 4.44, 13.42], [0.0, 0.0, 15.64], [2.22, 2.22, 15.64], [2.22, 2.22, 17.86], [-0.0, 2.22, 17.86], [-6.66, 4.44, 17.86], [0.0, 0.0, 20.07], [2.22, 2.22, 20.07], [2.22, 2.22, 22.29], [-0.0, 2.22, 22.29], [-6.66, 4.44, 22.29], [-8.85, 4.43, 24.39], [1.99, 2.44, 24.54], [-6.57, 6.57, 26.75], [-0.04, 2.29, 27.06], [-6.65, 4.44, 26.12], [-0.0, 4.44, 6.99], [-2.22, 2.22, 6.77], [-2.22, 2.22, 8.97], [-0.0, 6.65, 9.0], [2.21, 4.44, 9.01], [-0.01, 4.43, 11.23], [-2.22, 2.22, 11.2], [-2.22, 2.22, 13.42], [-0.0, 6.66, 13.42], [2.22, 4.44, 13.42], [-0.0, 4.44, 15.64], [-2.22, 2.22, 15.64], [-2.22, 2.22, 17.86], [-0.0, 6.66, 17.86], [2.22, 4.44, 17.86], [-0.0, 4.44, 20.07], [-2.22, 2.22, 20.07], [-2.22, 2.22, 22.29], [-0.0, 6.66, 22.29], [2.22, 4.44, 22.29], [0.0, 4.44, 24.43], [-2.22, 2.22, 24.52], [-2.22, 2.22, 26.62], [0.04, 6.59, 27.05], [2.15, 4.48, 27.06], [-0.17, 0.18, 45.05], [-4.24, 4.23, 45.05], [-2.21, 2.2, 45.03], [2.04, 4.61, 45.06], [-2.02, 4.23, 45.07], [-4.47, 2.24, 42.8], [0.06, 2.16, 42.8], [-4.43, 6.64, 42.87], [-4.6, 4.6, 42.83], [-4.25, 8.68, 42.83], [-0.05, 0.05, 40.55], [-4.36, 4.35, 40.55], [-2.2, 2.2, 40.54], [-0.16, 2.39, 40.55], [-2.03, 4.23, 40.55], [-4.49, 2.27, 38.27], [0.08, 2.13, 38.27], [-4.42, 6.64, 38.27], [-4.6, 4.61, 38.27], [-4.25, 8.67, 38.27], [-0.05, 0.05, 36.0], [-4.36, 4.35, 36.0], [-2.2, 2.2, 36.0], [-0.16, 2.39, 36.0], [-2.03, 4.23, 36.0], [-4.49, 2.27, 33.74], [0.08, 2.14, 33.74], [-4.43, 6.64, 33.77], [-4.61, 4.6, 33.77], [-4.25, 8.68, 33.76], [-0.05, 0.05, 31.53], [-4.37, 4.36, 31.53], [-2.21, 2.21, 31.46], [2.04, 4.6, 31.48], [-2.03, 4.24, 31.48], [-4.58, 2.38, 29.22], [0.14, 2.04, 29.22], [-4.44, 6.65, 29.34], [-4.64, 4.63, 29.32], [-4.24, 8.67, 29.31], [2.05, 2.39, 45.05], [-2.02, 6.45, 45.05], [0.01, 4.42, 45.03], [-0.18, 2.39, 45.06], [0.2, 6.45, 45.07], [-2.25, 4.46, 42.8], [2.27, 4.38, 42.8], [-6.64, 4.42, 42.87], [-2.38, 6.82, 42.83], [-6.47, 6.46, 42.83], [2.17, 2.27, 40.55], [-2.14, 6.57, 40.55], [0.01, 4.42, 40.54], [2.06, 4.61, 40.55], [0.19, 6.45, 40.55], [-2.27, 4.49, 38.27], [2.3, 4.35, 38.27], [-6.64, 4.42, 38.27], [-2.38, 6.83, 38.27], [-6.47, 6.45, 38.27], [2.17, 2.27, 36.0], [-2.14, 6.57, 36.0], [0.01, 4.42, 36.0], [2.06, 4.61, 36.0], [0.19, 6.45, 36.0], [-2.27, 4.49, 33.74], [2.29, 4.35, 33.74], [-6.65, 4.42, 33.77], [-2.39, 6.82, 33.76], [-6.47, 6.46, 33.76], [2.17, 2.26, 31.49], [-2.16, 6.59, 31.49], [0.0, 4.42, 31.48], [-0.17, 2.39, 31.48], [0.18, 6.46, 31.48], [-2.39, 4.58, 29.22], [2.39, 4.29, 29.22], [-6.65, 4.43, 29.34], [-2.4, 6.83, 29.23], [-6.47, 6.47, 29.22]], "relaxed_positions_A": [[-4.44, 4.44, 6.99], [-2.22, 6.66, 6.77], [-2.22, 6.65, 8.97], [-4.44, 6.65, 9.0], [-2.22, 4.44, 9.01], [-4.44, 4.43, 11.23], [-2.22, 6.66, 11.2], [-2.22, 6.66, 13.42], [-4.44, 6.66, 13.42], [-2.22, 4.44, 13.42], [-4.44, 4.44, 15.64], [-2.22, 6.66, 15.64], [-2.22, 6.66, 17.86], [-4.44, 6.66, 17.86], [-2.22, 4.44, 17.86], [-4.44, 4.44, 20.07], [-2.22, 6.66, 20.07], [-2.22, 6.66, 22.29], [-4.44, 6.66, 22.29], [-2.22, 4.44, 22.29], [-4.43, 4.43, 24.42], [-1.98, 6.42, 24.51], [-2.32, 6.76, 26.72], [-4.44, 6.66, 26.05], [-2.16, 4.41, 26.99], [4.44, 4.44, 6.99], [2.22, 2.22, 6.77], [2.21, 2.22, 8.97], [-0.0, 2.21, 9.0], [-6.66, 4.44, 9.01], [4.43, 4.43, 11.23], [2.22, 2.22, 11.2], [2.22, 2.22, 13.42], [0.0, 2.22, 13.42], [-6.66, 4.44, 13.42], [0.0, 0.0, 15.64], [2.22, 2.22, 15.64], [2.22, 2.22, 17.86], [0.0, 2.22, 17.86], [-6.66, 4.44, 17.86], [0.0, 0.0, 20.07], [2.22, 2.22, 20.07], [2.22, 2.22, 22.29], [0.0, 2.22, 22.29], [-6.66, 4.44, 22.29], [-8.88, 4.45, 24.41], [1.98, 2.46, 24.52], [-6.55, 6.55, 26.72], [-0.03, 2.28, 27.0], [-6.66, 4.44, 26.05], [-0.0, 4.44, 6.99], [-2.22, 2.22, 6.77], [-2.22, 2.22, 8.97], [-0.0, 6.65, 9.0], [2.21, 4.44, 9.01], [-0.01, 4.43, 11.23], [-2.22, 2.22, 11.2], [-2.22, 2.22, 13.42], [0.0, 6.66, 13.42], [2.22, 4.44, 13.42], [0.0, 4.44, 15.64], [-2.22, 2.22, 15.64], [-2.22, 2.22, 17.86], [0.0, 6.66, 17.86], [2.22, 4.44, 17.86], [0.0, 4.44, 20.07], [-2.22, 2.22, 20.07], [-2.22, 2.22, 22.29], [0.0, 6.66, 22.29], [2.22, 4.44, 22.29], [-0.0, 4.44, 24.53], [-2.22, 2.22, 24.51], [-2.22, 2.22, 26.63], [0.03, 6.59, 26.99], [2.16, 4.46, 27.0], [-0.18, 0.18, 45.04], [-4.24, 4.24, 45.04], [-2.21, 2.21, 45.02], [2.03, 4.62, 45.05], [-2.02, 4.23, 45.06], [-4.48, 2.24, 42.79], [0.05, 2.17, 42.79], [-4.43, 6.64, 42.86], [-4.61, 4.6, 42.82], [-4.26, 8.68, 42.82], [-0.06, 0.05, 40.54], [-4.37, 4.36, 40.54], [-2.21, 2.21, 40.53], [-0.17, 2.39, 40.54], [-2.04, 4.24, 40.54], [-4.5, 2.27, 38.26], [0.07, 2.14, 38.26], [-4.43, 6.64, 38.26], [-4.61, 4.61, 38.26], [-4.25, 8.68, 38.26], [-0.06, 0.05, 35.99], [-4.37, 4.36, 35.99], [-2.21, 2.21, 35.99], [-0.17, 2.39, 35.99], [-2.04, 4.24, 35.99], [-4.5, 2.27, 33.71], [0.07, 2.15, 33.72], [-4.43, 6.64, 33.74], [-4.61, 4.6, 33.74], [-4.26, 8.69, 33.74], [-0.04, 0.03, 31.48], [-4.39, 4.38, 31.48], [-2.21, 2.21, 31.37], [2.05, 4.61, 31.42], [-2.04, 4.25, 31.42], [-4.58, 2.38, 29.18], [0.15, 2.04, 29.18], [-4.43, 6.65, 29.26], [-4.62, 4.62, 29.25], [-4.25, 8.68, 29.24], [2.04, 2.4, 45.04], [-2.02, 6.45, 45.04], [0.01, 4.43, 45.02], [-0.18, 2.4, 45.05], [0.2, 6.45, 45.06], [-2.26, 4.46, 42.79], [2.27, 4.39, 42.79], [-6.65, 4.42, 42.86], [-2.39, 6.82, 42.82], [-6.47, 6.47, 42.82], [2.16, 2.27, 40.54], [-2.15, 6.58, 40.54], [0.01, 4.43, 40.53], [2.05, 4.61, 40.54], [0.18, 6.46, 40.54], [-2.28, 4.49, 38.26], [2.29, 4.36, 38.26], [-6.65, 4.43, 38.26], [-2.39, 6.83, 38.26], [-6.47, 6.46, 38.26], [2.16, 2.27, 35.99], [-2.15, 6.58, 35.99], [0.01, 4.43, 35.99], [2.05, 4.61, 35.99], [0.18, 6.46, 35.99], [-2.27, 4.49, 33.71], [2.29, 4.36, 33.72], [-6.65, 4.43, 33.74], [-2.39, 6.82, 33.73], [-6.48, 6.47, 33.73], [2.18, 2.25, 31.45], [-2.18, 6.61, 31.45], [0.0, 4.43, 31.4], [-0.17, 2.39, 31.42], [0.18, 6.47, 31.42], [-2.39, 4.58, 29.18], [2.39, 4.29, 29.18], [-6.65, 4.43, 29.26], [-2.39, 6.83, 29.16], [-6.48, 6.47, 29.16]], "largest_force_eV_per_A": 0.073}, "notes_on_the_results": {"warnings": ["Alone, the slab of Na₂PtO₂ has states deep in its gap, as a face that isn't fully reconstructed does. Its bare levels, the dipole and the work may therefore be far from a real surface's."]}, "run_times": ["structure search with the learned potential PET-MAD and D3 (155 atoms): 284 s on 16 vCPUs (AMD EPYC).", "r²SCAN+rVV10 potentials and edges of a bulk crystal in our DFT code, 2 runs (5 atoms): 3 to 5 s each on 16 vCPUs (AMD EPYC).", "HSE06 band edges of a bulk crystal in our DFT code, 2 runs (5 atoms): 7 s each on 16 vCPUs (AMD EPYC, Intel Xeon).", "r²SCAN+rVV10 relaxation of a slab in our DFT code, 4 runs (75 to 155 atoms): 53 to 429 s each on 16 vCPUs (AMD EPYC, Intel Xeon).", "r²SCAN+rVV10 single point of a slab in our DFT code, 5 runs (75 to 155 atoms): 44 to 133 s each on 16 vCPUs (AMD EPYC, Intel Xeon).", "r²SCAN+rVV10 relaxation of a slab in our DFT code (155 atoms): 1,627 s on 16 vCPUs (AMD EPYC)."]}